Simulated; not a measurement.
{"series": "Adsorption of H2S and the thiols, RSH, on bare α-Al₂O₃(0001)", "what_changes": "the group R", "about": "These values are gathered from the members' own records, and the series may have further members that aren't given here. A pair of members is compared in the methods that have both. The methods disagree on it if two put it in opposite orders, each by more than any stated margin, and it's otherwise too close to tell if one is within that margin. Signs are counted likewise. A percentage is null where the mean size is within the margin. Agreement between methods doesn't show that they're right.", "quantities": [{"quantity": "adsorption energy, in eV", "methods_and_checks": ["Plane-wave PAW DFT, with one adsorbate in a periodic slab's cell. A learned potential proposed the poses, r²SCAN+rVV10 relaxed the best, and the other functionals took its lowest structure, which they relaxed again on metals and left as it was elsewhere, so another form may be lower in them. Each value is for the lowest structure found in which the adsorbate stays whole, counted from the clean slab and the free adsorbate, and is negative for binding. A member that reacted in every start, or in effect in its lowest structure, is missing. Reactions weren't searched for and no barrier was calculated, so a member with no remark on a lower product may be only metastable too. Members can also differ in their cell, as each one's coverage shows, and unlike surfaces in their slab's thickness and in how fully they're ended."], "members": [{"member": "H2S", "note": "0.7 per nm²; S bonded to the surface's Al at 2.44 Å, hydrogen-bonded; the search also met a lower product of a reaction, at -1.61 eV in r²SCAN+rVV10; its class is unchecked against measurements", "r²SCAN+rVV10": -1.02, "rev-vdW-DF2": -0.93, "RPBE-D3": -0.93, "HSE06-D3": -1.08, "ωB97M-V": -0.93}, {"member": "MeSH", "note": "0.7 per nm²; S bonded to the surface's Al at 2.40 Å; its class is unchecked against measurements", "r²SCAN+rVV10": -1.33, "rev-vdW-DF2": -1.21, "RPBE-D3": -1.23, "HSE06-D3": -1.43, "ωB97M-V": -1.28}, {"member": "EtSH", "note": "0.7 per nm²; S bonded to the surface's Al at 2.42 Å; its class is unchecked against measurements", "r²SCAN+rVV10": -1.42, "rev-vdW-DF2": -1.29, "RPBE-D3": -1.34, "HSE06-D3": -1.54, "ωB97M-V": -1.39}], "agreement": {"margin": 0.05, "all methods": {"on_each_member's_sign": {"agree": 3, "disagree": 0}, "on_each_pair's_order": {"agree": 3, "disagree": 0}}, "rev-vdW-DF2 against r²SCAN+rVV10": {"on_each_member's_sign": {"agree": 3, "disagree": 0}, "on_each_pair's_order": {"agree": 3, "disagree": 0}, "mean_difference": 0.113, "mean_absolute_difference_as_percent_of_the_mean_size": 9.0, "mean_absolute_difference_in_changes_between_members_as_percent_of_their_mean_size": 10.0}, "RPBE-D3 against r²SCAN+rVV10": {"on_each_member's_sign": {"agree": 3, "disagree": 0}, "on_each_pair's_order": {"agree": 3, "disagree": 0}, "mean_difference": 0.09, "mean_absolute_difference_as_percent_of_the_mean_size": 7.2, "mean_absolute_difference_in_changes_between_members_as_percent_of_their_mean_size": 5.0}, "HSE06-D3 against r²SCAN+rVV10": {"on_each_member's_sign": {"agree": 3, "disagree": 0}, "on_each_pair's_order": {"agree": 3, "disagree": 0}, "mean_difference": -0.0933, "mean_absolute_difference_as_percent_of_the_mean_size": 7.4, "mean_absolute_difference_in_changes_between_members_as_percent_of_their_mean_size": 15.0}, "ωB97M-V against r²SCAN+rVV10": {"on_each_member's_sign": {"agree": 3, "disagree": 0}, "on_each_pair's_order": {"agree": 3, "disagree": 0}, "mean_difference": 0.0567, "mean_absolute_difference_as_percent_of_the_mean_size": 4.5, "mean_absolute_difference_in_changes_between_members_as_percent_of_their_mean_size": 15.0}}}]}